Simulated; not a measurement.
{"formula": "PdPt3Sb8", "space_group": "R-3", "property": "orbital make-up of the electronic states", "method": {"name": "r²SCAN, with Löwdin's projections of the states", "program": "our DFT code", "known_error": "In our tests on 61 crystals, our DFT code and VASP agreed within 0.05 eV on a centre and 1 point on a share nine times in ten, but another choice of orbitals often changes a share by 10 to 60% of itself, and typically moves a centre by 0.1 eV, or by 0.3 for an early metal's d and 0.7 for a metal's p."}, "notes": ["Our DFT code projects the states on free atoms' orbitals, made orthogonal by Löwdin's method, and our own script averages over energy, so counts and shares are approximate.", "A shell's centre is the mean energy of the middle 80% of its filled states, over all its element's atoms, and its marks are the means around their 10% and 90% points. Its count includes its share of the bonds, so a formally empty shell has one too.", "Energies are from the Fermi level, and states are counted down to −12 eV, or −17 for Sb 5s and Sb 5p. A shell may have gaps between its marks, so its centre is a mean and needn't be a level. Weight in a distant band can pull a mark far out, and the centre too.", "Densities of states are of both spins, and are converged to about 5%, except beside narrow peaks and in dips. Those at the Fermi level are averaged over about 0.1 eV, so beside a steep edge they take in its tail.", "The rest of the states lies in shells that aren't named, such as most elements' outer s, or in no orbital, as between the atoms. Most metals' empty p shells aren't projected on, so their neighbours' counts and shares take in part of that weight.", "These states are calculated without spin–orbit coupling, which would split Pt 5d and Sb 5p."], "values": {"filled_shells": {"Pd 4d": {"electrons_per_atom": 9.2, "centre_eV": -3.84, "lower_mark_eV": -5.4, "upper_mark_eV": -2.6}, "Pt 5d": {"electrons_per_atom": 8.9, "centre_eV": -3.98, "lower_mark_eV": -5.8, "upper_mark_eV": -2.5}, "Sb 5s": {"electrons_per_atom": 1.7, "centre_eV": -9.4, "lower_mark_eV": -11.6, "upper_mark_eV": -3.9}, "Sb 5p": {"electrons_per_atom": 3.3, "centre_eV": -3.3, "lower_mark_eV": -7.0, "upper_mark_eV": -0.7}}, "states_at_the_fermi_level_per_eV_per_atom": 0.13, "mean_states_per_eV_per_atom_in_ranges_from_the_fermi_level": {"−1.5 to 0 eV": 0.45, "−0.3 to 0 eV": 0.22, "0 to 0.3 eV": 0.09, "0 to 1.5 eV": 0.31}, "shares_at_the_fermi_level_percent": {"Sb 5p": 71, "Pt 5d": 10, "Sb 5s": 8, "Pd 4d": 4, "the rest": 7}, "states_at_the_fermi_level_per_eV_per_atom_of_its_element": {"Pd 4d": 0.067, "Pt 5d": 0.053, "Sb 5s": 0.016, "Sb 5p": 0.14}}, "structure": {"cell": {"a": 9.215, "c": 11.253}, "sites": [["Pd", "3a", 0, 0, 0], ["Pt", "9e", 0.5, 0, 0], ["Sb", "6c", 0, 0, 0.3753], ["Sb", "18f", 0.0003, 0.2506, 0.8754]], "relaxed_in": "r²SCAN", "starting_structure": "a guess, made by putting other elements into another crystal's structure, and relaxing or resizing it with learned potentials"}, "ground_state": {"method": "r²SCAN", "program": "our DFT code", "energy_above_hull_meV_per_atom": 1, "magnetic_order": "none"}, "notes_on_the_results": {"notes": ["Within 1.5 eV of the Fermi level the density of states, per eV and atom and averaged over about 0.1 eV, is highest (0.78) at −0.75 eV. It stays above half of that from −2.33 to −0.48 eV, which reaches beyond those 1.5 eV. Within 1.5 eV of the Fermi level it is lowest (0.077) at +0.10 eV."]}, "run_times": {"this_property": ["Our DFT code, r²SCAN single point with density of states (12 atoms, 6×6×6 k-mesh, 10×10×10 k-mesh for the density of states): 23 s on 16 vCPUs (AMD EPYC)."]}}